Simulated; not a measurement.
{"series": "Wet etching by OH⁻, with 3 further water molecules: M(NH₂)₃–NHM(NH₂)₃", "what_changes": "the element M", "about": "These values are gathered from the members' own records, and the series may have further members that aren't given here. A pair of members is compared in the methods that have both. The methods disagree on it if two put it in opposite orders, each by more than any stated margin, and it's otherwise too close to tell if one is within that margin. Signs are counted likewise. A percentage is null where the mean size is within the margin. Agreement between methods doesn't show that they're right.", "quantities": [{"quantity": "the free-energy barrier at 25 °C, in kJ/mol, as the largest rise from the separate reactants, their complex or an intermediate", "methods_and_checks": ["Each cluster is a free molecule, whose name gives the bond that breaks after a dash, or as atoms 1 and 2 of its SMILES, and one step's rate isn't a film's etch rate. The functionals' values are def2-TZVPD single points by PySCF 2.15.1, in SMD water unless another continuum is named, on B3LYP-D4's structures, which a learned potential proposed, and with B3LYP-D4's vibrations. Any CCSD(T) is Psi4 1.11's DLPNO, with MP2's correction to the basis limit and ωB97M-V's solvation. The separate reactants are the cluster alone, and the etchant with its waters, each at 1 mol/L but for water, which is pure. Every method's barrier is along the path whose top is the lowest found by ωB97M-V, though it may start from a minimum beside that path, and every method's highest free energy is on that same path, which needn't be the lowest by the other methods. These calculations missed their check against measurements. ωB97M-V's barriers are 13 kJ/mol (17%) off on average for molecules in water, and order 49 of 53 clearly different pairs rightly, but its differences are about as far off as the measured ones are large. Against films' etch rates it's 27 kJ/mol (30%) off for Si, Ge and their compounds, and 44 (54%) too low for metals' oxides. It orders only 24 of 35 clear pairs of films rightly, and wrongly makes nitride faster than silica in dilute HF, and Ge slower than Si in H₂O₂.", "Water's own path also runs in such a bath, so a barrier above water's doesn't mean that this etchant slows the step.", {"for": ["Ti(NH₂)₃–NHTi(NH₂)₃", "Hf(NH₂)₃–NHHf(NH₂)₃"], "about": "A metal starts with at most four neighbours here, fewer than it has in many solids, and so may react far more easily than its film. Its levels include its uptake of water, which is taken to be fast, so they aren't like for like with a nonmetal's. It can take up only the case's own few waters, which it shares with any second metal, so it may still have too few."}], "members": [{"member": "Si(NH₂)₃–NHSi(NH₂)₃", "note": "Associative.", "ωB97M-V": 72.2, "PBE0-D3(BJ)": 71.7, "r²SCAN-D4": 66.9, "LC-ωPBE-D3(BJ)": 77.6, "ωB97M-V in C-PCM": 87.5}, {"member": "Ti(NH₂)₃–NHTi(NH₂)₃", "note": "Hydrolysis. The cluster's form has N(Ti)(Ti) and NH₃(Ti) in place of the named form's NH(Ti)(Ti) and NH₂(Ti), since none was found that is clearly lower by ωB97M-V.", "ωB97M-V": 32.8, "PBE0-D3(BJ)": 27.1, "r²SCAN-D4": 28.1, "LC-ωPBE-D3(BJ)": 31.1, "ωB97M-V in C-PCM": 27.5}, {"member": "Hf(NH₂)₃–NHHf(NH₂)₃", "note": "Hydrolysis.", "ωB97M-V": 59.6, "PBE0-D3(BJ)": 48.1, "r²SCAN-D4": 45.9, "LC-ωPBE-D3(BJ)": 55.5, "ωB97M-V in C-PCM": 95.0}], "agreement": {"margin": 4.0, "all methods": {"on_each_member's_sign": {"agree": 3, "disagree": 0}, "on_each_pair's_order": {"agree": 2, "disagree": 1}}, "PBE0-D3(BJ) against ωB97M-V": {"on_each_member's_sign": {"agree": 3, "disagree": 0}, "on_each_pair's_order": {"agree": 3, "disagree": 0}, "mean_difference": -5.9, "mean_absolute_difference_as_percent_of_the_mean_size": 10.8, "mean_absolute_difference_in_changes_between_members_as_percent_of_their_mean_size": 27.9}, "r²SCAN-D4 against ωB97M-V": {"on_each_member's_sign": {"agree": 3, "disagree": 0}, "on_each_pair's_order": {"agree": 3, "disagree": 0}, "mean_difference": -7.9, "mean_absolute_difference_as_percent_of_the_mean_size": 14.4, "mean_absolute_difference_in_changes_between_members_as_percent_of_their_mean_size": 22.8}, "LC-ωPBE-D3(BJ) against ωB97M-V": {"on_each_member's_sign": {"agree": 3, "disagree": 0}, "on_each_pair's_order": {"agree": 3, "disagree": 0}, "mean_difference": -0.133, "mean_absolute_difference_as_percent_of_the_mean_size": 6.8, "mean_absolute_difference_in_changes_between_members_as_percent_of_their_mean_size": 24.1}, "ωB97M-V in C-PCM against ωB97M-V": {"on_each_member's_sign": {"agree": 3, "disagree": 0}, "on_each_pair's_order": {"agree": 2, "disagree": 1}, "mean_difference": 15.1, "mean_absolute_difference_as_percent_of_the_mean_size": 34.0, "mean_absolute_difference_in_changes_between_members_as_percent_of_their_mean_size": 103.3}}}, {"quantity": "the path's highest free energy above the separate reactants at 25 °C, in kJ/mol", "methods_and_checks": ["Each cluster is a free molecule, whose name gives the bond that breaks after a dash, or as atoms 1 and 2 of its SMILES, and one step's rate isn't a film's etch rate. The functionals' values are def2-TZVPD single points by PySCF 2.15.1, in SMD water unless another continuum is named, on B3LYP-D4's structures, which a learned potential proposed, and with B3LYP-D4's vibrations. Any CCSD(T) is Psi4 1.11's DLPNO, with MP2's correction to the basis limit and ωB97M-V's solvation. The separate reactants are the cluster alone, and the etchant with its waters, each at 1 mol/L but for water, which is pure. Every method's barrier is along the path whose top is the lowest found by ωB97M-V, though it may start from a minimum beside that path, and every method's highest free energy is on that same path, which needn't be the lowest by the other methods. These calculations missed their check against measurements. ωB97M-V's barriers are 13 kJ/mol (17%) off on average for molecules in water, and order 49 of 53 clearly different pairs rightly, but its differences are about as far off as the measured ones are large. Against films' etch rates it's 27 kJ/mol (30%) off for Si, Ge and their compounds, and 44 (54%) too low for metals' oxides. It orders only 24 of 35 clear pairs of films rightly, and wrongly makes nitride faster than silica in dilute HF, and Ge slower than Si in H₂O₂.", "Water's own path also runs in such a bath, so a barrier above water's doesn't mean that this etchant slows the step.", {"for": ["Ti(NH₂)₃–NHTi(NH₂)₃", "Hf(NH₂)₃–NHHf(NH₂)₃"], "about": "A metal starts with at most four neighbours here, fewer than it has in many solids, and so may react far more easily than its film. Its levels include its uptake of water, which is taken to be fast, so they aren't like for like with a nonmetal's. It can take up only the case's own few waters, which it shares with any second metal, so it may still have too few."}], "members": [{"member": "Si(NH₂)₃–NHSi(NH₂)₃", "ωB97M-V": 72.2, "PBE0-D3(BJ)": 71.7, "r²SCAN-D4": 66.9, "LC-ωPBE-D3(BJ)": 77.6, "ωB97M-V in C-PCM": 87.5}, {"member": "Ti(NH₂)₃–NHTi(NH₂)₃", "ωB97M-V": -299.8, "PBE0-D3(BJ)": -276.9, "r²SCAN-D4": -305.7, "LC-ωPBE-D3(BJ)": -322.8, "ωB97M-V in C-PCM": -228.5}, {"member": "Hf(NH₂)₃–NHHf(NH₂)₃", "ωB97M-V": -278.4, "PBE0-D3(BJ)": -258.0, "r²SCAN-D4": -287.4, "LC-ωPBE-D3(BJ)": -290.1, "ωB97M-V in C-PCM": -226.2}], "agreement": {"margin": 4.0, "all methods": {"on_each_member's_sign": {"agree": 3, "disagree": 0}, "on_each_pair's_order": {"agree": 2, "disagree": 0, "too_close_to_tell": 1}}, "PBE0-D3(BJ) against ωB97M-V": {"on_each_member's_sign": {"agree": 3, "disagree": 0}, "on_each_pair's_order": {"agree": 3, "disagree": 0}, "mean_difference": 14.3, "mean_absolute_difference_as_percent_of_the_mean_size": 6.7, "mean_absolute_difference_in_changes_between_members_as_percent_of_their_mean_size": 6.3}, "r²SCAN-D4 against ωB97M-V": {"on_each_member's_sign": {"agree": 3, "disagree": 0}, "on_each_pair's_order": {"agree": 3, "disagree": 0}, "mean_difference": -6.73, "mean_absolute_difference_as_percent_of_the_mean_size": 3.1, "mean_absolute_difference_in_changes_between_members_as_percent_of_their_mean_size": 1.0}, "LC-ωPBE-D3(BJ) against ωB97M-V": {"on_each_member's_sign": {"agree": 3, "disagree": 0}, "on_each_pair's_order": {"agree": 3, "disagree": 0}, "mean_difference": -9.77, "mean_absolute_difference_as_percent_of_the_mean_size": 6.2, "mean_absolute_difference_in_changes_between_members_as_percent_of_their_mean_size": 7.6}, "ωB97M-V in C-PCM against ωB97M-V": {"on_each_member's_sign": {"agree": 3, "disagree": 0}, "on_each_pair's_order": {"agree": 2, "disagree": 0, "too_close_to_tell": 1}, "mean_difference": 46.3, "mean_absolute_difference_as_percent_of_the_mean_size": 21.3, "mean_absolute_difference_in_changes_between_members_as_percent_of_their_mean_size": 15.1}}}]}